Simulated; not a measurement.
{"series": "Core-level shifts of the host's atoms around a guest on a site of S next to Cl on a site of S in bulk 2H-MoS₂", "what_changes": "the guest and the charge, and with them at times the shape or the kind of site", "about": "These values are gathered from the members' own records, and the series may have further members that aren't given here. A pair of members is compared in the methods that have both. The methods disagree on it if two put it in opposite orders, each by more than any stated margin, and it's otherwise too close to tell if one is within that margin. Signs are counted likewise. A percentage is null where the mean size is within the margin. Agreement between methods doesn't show that they're right.", "quantities": [{"quantity": "the Mo 3d shift of the defect's own Mo, or else of the one whose bonds it changes most, or if our count of bonds finds none, of the one within 5.5 Å that has the largest initial-state shift, against its own site in the perfect crystal (or, if it's on none, the mean of the sites), in eV", "methods_and_checks": ["Each is a ΔSCF shift in VASP, with a whole core hole, on r²SCAN's structure in a cell of 120 sites, and is positive for a higher binding energy. A small v is a vacancy. This method missed its lab check: r²SCAN's shifts of hosts' atoms were a mean 56% off those measured for the same bonds at surfaces, at interfaces and in films, mostly too large at charged defects and too small at neutral ones, and its shifts of guests were 89% off. That of Si–H in silicon had the wrong sign, and no metal's line was checked. In our test on one pair of gas molecules, the frozen core of this PAW file for Mo made the Mo 3d shift 7% larger than all-electron ΔSCF's in PySCF."], "members": [{"member": "C_S–Cl_S(+1)", "note": "The Mo is on or near a site of its own, 2.0 Å from the nearest part of the defect, and has 1 C at 2.01 Å, 4 S at 2.40 to 2.41 Å and 1 Cl at 2.52 Å.", "r²SCAN": 0.37, "HSE06": 0.45, "PBEsol": 0.34}, {"member": "C_S–Cl_S(-1)", "note": "The Mo is on or near a site of its own, 2.0 Å from the nearest part of the defect, and has 1 C at 1.99 Å, 4 S at 2.40 to 2.42 Å and 1 Cl at 2.56 Å.", "r²SCAN": -0.49, "HSE06": -0.47, "PBEsol": -0.48}], "agreement": {"margin": 0.1, "all methods": {"on_each_member's_sign": {"agree": 2, "disagree": 0}, "on_each_pair's_order": {"agree": 1, "disagree": 0}}, "HSE06 against r²SCAN": {"on_each_member's_sign": {"agree": 2, "disagree": 0}, "on_each_pair's_order": {"agree": 1, "disagree": 0}, "mean_difference": 0.05, "mean_absolute_difference_as_percent_of_the_mean_size": 11.6, "mean_absolute_difference_in_changes_between_members_as_percent_of_their_mean_size": 7.0}, "PBEsol against r²SCAN": {"on_each_member's_sign": {"agree": 2, "disagree": 0}, "on_each_pair's_order": {"agree": 1, "disagree": 0}, "mean_difference": -0.01, "mean_absolute_difference_as_percent_of_the_mean_size": 4.7, "mean_absolute_difference_in_changes_between_members_as_percent_of_their_mean_size": 4.7}}}]}